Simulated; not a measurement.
{"material": "Fm-3m Ag(111) on P2₁2₁2₁ GeF₂(101)", "family": "metals on semiconductors and insulators", "design": {"substrate": "GeF2", "film": "Ag", "fit": 1}, "method": "One abrupt interface between two stoichiometric slabs in vacuum, at 0 K, with the film strained to the substrate. Indices are on the axes of each space group's standard setting. Each crystal was relaxed beforehand in r²SCAN+rVV10 in VASP. The learned potential PET-MAD ranked its faces and endings, and with D3 chose the arrangement, and but for magnetic metals and some other magnets set the film's thinning and inner displacements and each slab's far face, which DFT holds as they are. r²SCAN+rVV10 in our DFT code (PAW, 480 eV, dipole correction) relaxed up to 6 Å on each side of the interface, and the same atoms of each slab alone, for up to three pairs of endings. The values are those of the pair with the highest work of separation less the cost of its two cuts, which is the potential's less what the bare slabs gain in DFT. Band edges are those of the unstrained bulk crystals in HSE06, plus any spin–orbit shift from r²SCAN in VASP, lined up by the atoms' potentials in each slab's middle, and followed to the interface along any field there.", "check_against_measurements": {"summary": "The barriers were compared with published measurements on 249 pairs, whatever face was measured and with a pair's two barriers related by its measured gap, and were 0.45 eV off for electrons and 0.53 for holes (root mean square), with the largest misses on wide gaps. Their differences between two substrates under one metal beat predicting none, though for electrons only narrowly without the gaps of over 5 eV, but those between two metals on one substrate didn't: they were 0.44 eV off against 0.38, though 70% of those measured at 0.2 eV or more had the right sign. The works were compared with those of 62 pairs, mostly from liquid drops on ceramics or glass and then raised by 28% (the median by which the solid metals' calculated surface energies exceed their liquids' measured surface tensions), and were 0.76 J/m² too high on average, most of all on nitrides, SiC and diamond, and their differences were worse than predicting none (1.04 against 0.54 J/m²). The dipole is unchecked. Where two metals' barriers were calculated to differ by 0.65 eV or more, the measured difference was typically a third of that, so a ranking of metals is the calculation's, and may not hold in real contacts. The 25 electron barriers that were calculated at 0.6 eV or less, with 1.5 eV or more for holes, were 0.5 eV too low on average. About a fifth of the library was added after this comparison: most of its magnets, ordered alloys and semimetals, every crystal of over 24 atoms, and those with Pr, Nd or a noble gas. Eleven electron barriers with those metals, seven of them Cr's, were then 0.77 eV off, or 0.43 without Cr on BN, which was 2.2 eV too low. Three more were stopped unfinished.", "properties": {"electron barrier": {"bar": "missed, with an error in a change of substrate of 0.63 eV, against a bar of 0.40 and 1.31 for predicting no change", "least_change_taken_as_resolved": "0.65 eV"}, "hole barrier": {"bar": "missed, with an error in a change of substrate of 0.80 eV, against a bar of 0.40 and 1.71 for predicting no change", "least_change_taken_as_resolved": "0.8 eV"}}, "failed": {"a barrier's change between two metals on one substrate": "an error of 0.44 eV, against a bar of 0.40 and 0.38 for predicting no change", "work of separation": "an error in a change of 1.04 J/m², against a bar of 0.45 and 0.54 for predicting no change"}}, "warnings": ["Nothing tests how far the two crystals would react in time, or whether this interface could be grown. Other faces, endings or oxygen contents can give very different values."], "caution": "Some of these results are doubtful; see the notes after them.", "substrate": {"formula": "GeF2", "space_group": "P2_12_12_1", "lattice_lengths_A": [4.41, 5.09, 7.952], "face": "(101)", "cells_in_the_ending": 1, "outer_planes_before_relaxing": "GeF, F at 0.5 Å, GeF at 1.0 Å, F₂ at 1.5 Å", "on_the_relaxed_bare_face": "each element's outermost atom lies at a depth of 0.0 Å for Ge and 0.3 Å for F", "hse06_gap_eV": 5.14, "r2scan_rvv10_gap_without_spin_orbit_coupling_eV": 4.42, "spin_orbit_coupling_included": true, "bare_ionisation_energy_eV": 7.22, "bare_electron_affinity_eV": 2.08}, "film": {"formula": "Ag", "space_group": "Fm-3m", "lattice_lengths_A": [4.083, 4.083, 4.083], "face": "(111)", "cells_in_the_ending": 1, "outer_planes_before_relaxing": "Ag, Ag at 2.4 Å", "note": "The lattice lengths are the unstrained crystal's, and the bare levels the strained film's.", "bare_work_function_eV": 4.36}, "fit": "6 cells of Ag(111) on 1 of GeF₂(101), with [1-21] along [010], in 46.3 Å² and 90 atoms; the film is strained by +5.0% and +1.8% in the plane and −2.5% along its normal", "values": {"electron_barrier_eV": 2.01, "hole_barrier_eV": 3.14, "work_of_separation_J_per_m2": 0.47, "shortest_distance_across_A": 2.62, "interface_dipole_eV": 0.27}, "standard_errors": {}, "definitions": {"electron_barrier_eV": "The substrate's conduction edge less the Fermi level.", "hole_barrier_eV": "The Fermi level less the substrate's valence edge.", "work_of_separation_J_per_m2": "The energy to part the interface into two relaxed slabs, with the film still strained.", "shortest_distance_across_A": "The shortest distance between an atom of the substrate and one of the film.", "interface_dipole_eV": "How far joining raises the film's levels against the substrate's, from where a common vacuum level puts them."}, "search": ["the learned potential PET-MAD, with D3's dispersion, relaxed 32 placings, and has a work of separation of 0.53 J/m² for this one", "GeF₂ ends, before relaxing and in one cell of its face, in GeF, F at 0.5 Å, GeF at 1.0 Å, F₂ at 1.5 Å"], "other_endings": [], "bonding": "shortest distance across 2.62 Å (Ag–F, the film's atom first); contacts within 1.17 times their covalent radii and 0.7 Å of both atoms' shortest: Ag–Ge 8.6 per nm² at 2.71–3.03 Å", "structure": {"cell_A": [[5.09, 0.0, 0.0], [0.0, 9.093, 0.0], [0.0, 0.0, 43.2]], "symbols": "Ge F F Ge F F F F Ge F F Ge Ge F F Ge F F F F Ge F F Ge Ge F F Ge F F F F Ge F F Ge Ge F F Ge F F F F Ge F F Ge Ge F F Ge F F F F Ge F F Ge Ag Ag Ag Ag Ag Ag Ag Ag Ag Ag Ag Ag Ag Ag Ag Ag Ag Ag Ag Ag Ag Ag Ag Ag Ag Ag Ag Ag Ag Ag", "substrate_atoms": 60, "positions_from_the_learned_potential_A": [[0.01, 3.52, 6.68], [4.62, 0.71, 6.94], [0.48, 5.23, 7.09], [2.62, 6.54, 7.57], [1.38, 7.96, 7.59], [1.41, 2.87, 7.78], [3.95, 3.51, 8.28], [3.94, 7.74, 8.5], [0.08, 0.15, 8.53], [2.95, 1.25, 9.24], [2.13, 6.02, 9.24], [2.57, 2.97, 9.56], [0.0, 5.76, 10.67], [4.62, 2.81, 10.91], [0.43, 7.47, 11.15], [2.53, 8.63, 11.63], [1.37, 1.02, 11.71], [1.2, 5.09, 11.99], [3.74, 5.88, 12.27], [3.9, 0.85, 12.54], [5.05, 2.35, 12.64], [3.02, 3.44, 13.06], [2.07, 8.16, 13.37], [2.58, 5.17, 13.59], [0.04, 7.94, 14.52], [4.62, 4.95, 14.74], [0.47, 0.58, 15.05], [2.51, 1.67, 15.48], [1.35, 3.17, 15.58], [1.2, 7.23, 15.85], [3.74, 8.02, 16.12], [3.9, 2.99, 16.39], [5.05, 4.49, 16.49], [3.02, 5.58, 16.92], [2.07, 1.2, 17.23], [2.58, 7.3, 17.45], [0.04, 0.99, 18.38], [4.62, 7.09, 18.6], [0.47, 2.71, 18.91], [2.51, 3.8, 19.34], [1.35, 5.31, 19.44], [1.2, 0.28, 19.7], [3.74, 1.05, 20.08], [3.92, 5.12, 20.28], [5.08, 6.63, 20.34], [2.96, 7.75, 20.86], [2.02, 3.37, 21.11], [2.51, 0.36, 21.32], [0.11, 3.19, 22.25], [4.7, 0.05, 22.87], [0.48, 4.9, 22.72], [2.65, 6.0, 23.45], [1.46, 7.53, 23.6], [1.26, 2.56, 23.7], [3.74, 3.37, 24.06], [4.0, 7.2, 24.55], [0.12, 8.66, 24.53], [3.05, 0.94, 24.81], [2.02, 5.42, 25.05], [2.51, 2.63, 25.22], [0.15, 4.0, 36.52], [3.51, 4.0, 34.23], [4.32, 5.52, 31.95], [0.06, 4.01, 29.67], [3.44, 4.01, 27.41], [0.15, 7.03, 36.52], [3.51, 7.03, 34.23], [4.32, 8.55, 31.95], [0.04, 7.05, 29.65], [3.38, 7.03, 27.38], [2.69, 5.52, 36.52], [0.96, 5.52, 34.23], [1.78, 7.03, 31.95], [2.58, 5.51, 29.66], [0.82, 5.55, 27.38], [0.15, 0.97, 36.52], [3.51, 0.97, 34.23], [4.32, 2.49, 31.95], [0.07, 0.97, 29.67], [3.42, 0.91, 27.48], [2.69, 8.55, 36.52], [0.96, 8.55, 34.23], [1.78, 0.97, 31.95], [2.57, 8.52, 29.67], [0.85, 8.57, 27.32], [2.69, 2.49, 36.52], [0.96, 2.49, 34.23], [1.78, 4.0, 31.95], [2.59, 2.49, 29.69], [0.81, 2.51, 27.37]], "relaxed_positions_A": [[0.01, 3.52, 6.68], [4.62, 0.71, 6.94], [0.48, 5.23, 7.09], [2.62, 6.54, 7.57], [1.38, 7.96, 7.59], [1.41, 2.87, 7.78], [3.95, 3.51, 8.28], [3.94, 7.74, 8.5], [0.08, 0.15, 8.53], [2.95, 1.25, 9.24], [2.13, 6.02, 9.24], [2.57, 2.97, 9.56], [0.0, 5.76, 10.67], [4.62, 2.81, 10.91], [0.43, 7.47, 11.15], [2.53, 8.63, 11.63], [1.37, 1.02, 11.71], [1.2, 5.09, 11.99], [3.74, 5.88, 12.27], [3.9, 0.85, 12.54], [5.05, 2.35, 12.64], [3.02, 3.44, 13.06], [2.07, 8.16, 13.37], [2.58, 5.17, 13.59], [0.04, 7.94, 14.52], [4.62, 4.95, 14.74], [0.47, 0.58, 15.05], [2.51, 1.67, 15.48], [1.35, 3.17, 15.58], [1.2, 7.23, 15.85], [3.74, 8.02, 16.12], [3.9, 2.99, 16.39], [5.05, 4.49, 16.49], [3.02, 5.58, 16.92], [2.07, 1.2, 17.23], [2.58, 7.3, 17.45], [0.04, 0.99, 18.38], [4.62, 7.09, 18.6], [0.47, 2.71, 18.91], [2.51, 3.8, 19.34], [1.35, 5.31, 19.44], [1.2, 0.28, 19.7], [3.75, 1.06, 20.0], [3.9, 5.13, 20.25], [5.06, 6.62, 20.34], [3.0, 7.75, 20.78], [2.08, 3.35, 21.07], [2.57, 0.36, 21.31], [-0.0, 3.17, 22.27], [4.65, 0.09, 22.6], [0.43, 4.9, 22.66], [2.54, 5.97, 23.26], [1.36, 7.5, 23.35], [1.16, 2.54, 23.65], [3.67, 3.37, 23.85], [3.9, 7.25, 24.28], [0.04, 8.67, 24.3], [3.02, 0.95, 24.57], [1.99, 5.45, 24.9], [2.54, 2.6, 25.16], [0.18, 3.97, 36.38], [3.54, 3.97, 34.1], [4.36, 5.48, 31.82], [0.11, 3.98, 29.53], [3.49, 3.99, 27.28], [0.18, 7.0, 36.38], [3.54, 7.0, 34.1], [4.36, 8.52, 31.82], [0.08, 7.01, 29.53], [3.43, 7.0, 27.26], [2.73, 5.49, 36.38], [1.0, 5.49, 34.1], [1.81, 7.0, 31.82], [2.63, 5.47, 29.53], [0.86, 5.52, 27.26], [0.18, 0.94, 36.38], [3.54, 0.94, 34.1], [4.36, 2.45, 31.82], [0.11, 0.94, 29.54], [3.45, 0.87, 27.33], [2.73, 8.52, 36.38], [1.0, 8.52, 34.1], [1.81, 0.94, 31.82], [2.61, 8.5, 29.54], [0.87, 8.53, 27.21], [2.73, 2.46, 36.38], [1.0, 2.45, 34.1], [1.81, 3.97, 31.82], [2.63, 2.46, 29.55], [0.82, 2.45, 27.25]], "largest_force_eV_per_A": 0.05}, "notes_on_the_results": {"known_limit": "Against measurements of liquid metals on crystals with a gap, this method's works of separation did worse than predicting no change. They are those of ideal, clean faces, and can be many times the measured ones, above all on diamond, SiC and nitrides. "}, "run_times": ["structure search with the learned potential PET-MAD and D3 (90 atoms): 252 s on 16 vCPUs (AMD EPYC).", "r²SCAN+rVV10 potentials and edges of a bulk crystal in our DFT code (12 atoms): 6 s on 16 vCPUs (AMD EPYC).", "HSE06 band edges of a bulk crystal in our DFT code (12 atoms): 11 s on 16 vCPUs (AMD EPYC).", "r²SCAN+rVV10 relaxation of a slab in our DFT code, 3 runs (30 to 90 atoms): 16 to 463 s each on 16 vCPUs (AMD EPYC, Intel Xeon).", "r²SCAN+rVV10 single point of a slab in our DFT code, 3 runs (30 to 90 atoms): 18 to 200 s each on 16 vCPUs (AMD EPYC, Intel Xeon)."]}